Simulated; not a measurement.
{"series": "Wet etching by H₃O⁺ (hydrolysis), with 3 further water molecules: B–OSi(OH)₃, with OH or F on the centre", "what_changes": "the number of F groups on the centre", "about": "These values are gathered from the members' own records, and the series may have further members that aren't given here. A pair of members is compared in the methods that have both. The methods disagree on it if two put it in opposite orders, each by more than any stated margin, and it's otherwise too close to tell if one is within that margin. Signs are counted likewise. A percentage is null where the mean size is within the margin. Agreement between methods doesn't show that they're right.", "quantities": [{"quantity": "the free-energy barrier at 25 °C, in kJ/mol, as the largest rise from the separate reactants, their complex or an intermediate", "methods_and_checks": ["Each cluster is a free molecule, whose name gives the bond that breaks after a dash, or as atoms 1 and 2 of its SMILES, and one step's rate isn't a film's etch rate. The functionals' values are def2-TZVPD single points by PySCF 2.15.1, in SMD water unless another continuum is named, on B3LYP-D4's structures, which a learned potential proposed, and with B3LYP-D4's vibrations. Any CCSD(T) is Psi4 1.11's DLPNO, with MP2's correction to the basis limit and ωB97M-V's solvation. The separate reactants are the cluster alone, and the etchant with its waters, each at 1 mol/L but for water, which is pure. Every method's barrier is along the path whose top is the lowest found by ωB97M-V, though it may start from a minimum beside that path, and every method's highest free energy is on that same path, which needn't be the lowest by the other methods. These calculations missed their check against measurements. ωB97M-V's barriers are 13 kJ/mol (17%) off on average for molecules in water, and order 49 of 53 clearly different pairs rightly, but its differences are about as far off as the measured ones are large. Against films' etch rates it's 27 kJ/mol (30%) off for Si, Ge and their compounds, and 44 (54%) too low for metals' oxides. It orders only 24 of 35 clear pairs of films rightly, and wrongly makes nitride faster than silica in dilute HF, and Ge slower than Si in H₂O₂.", {"for": ["B(OH)₂–OSi(OH)₃", "B(OH)F–OSi(OH)₃"], "about": "H₃O⁺ has to stay beside the bond, and one of its own few waters attacks, so its barrier is probably higher than in a bath. "}, "Water's own path also runs in such a bath, so a barrier above water's doesn't mean that this etchant slows the step."], "members": [{"member": "B(OH)₂–OSi(OH)₃", "note": "Associative.", "PBE0-D3(BJ)": 73.6, "r²SCAN-D4": 69.9, "LC-ωPBE-D3(BJ)": 78.1, "CCSD(T)": 83.1, "ωB97M-V in C-PCM": 77.6}, {"member": "B(OH)F–OSi(OH)₃", "note": "Associative.", "PBE0-D3(BJ)": 56.2, "r²SCAN-D4": 53.0, "LC-ωPBE-D3(BJ)": 61.0, "ωB97M-V in C-PCM": 65.3}, {"member": "BF₂–OSi(OH)₃", "note": "Associative. Its record lists a doubt.", "ωB97M-V": 45.6, "PBE0-D3(BJ)": 43.5, "r²SCAN-D4": 42.3, "LC-ωPBE-D3(BJ)": 48.1, "ωB97M-V in C-PCM": 59.6}]}, {"quantity": "the path's highest free energy above the separate reactants at 25 °C, in kJ/mol", "methods_and_checks": ["Each cluster is a free molecule, whose name gives the bond that breaks after a dash, or as atoms 1 and 2 of its SMILES, and one step's rate isn't a film's etch rate. The functionals' values are def2-TZVPD single points by PySCF 2.15.1, in SMD water unless another continuum is named, on B3LYP-D4's structures, which a learned potential proposed, and with B3LYP-D4's vibrations. Any CCSD(T) is Psi4 1.11's DLPNO, with MP2's correction to the basis limit and ωB97M-V's solvation. The separate reactants are the cluster alone, and the etchant with its waters, each at 1 mol/L but for water, which is pure. Every method's barrier is along the path whose top is the lowest found by ωB97M-V, though it may start from a minimum beside that path, and every method's highest free energy is on that same path, which needn't be the lowest by the other methods. These calculations missed their check against measurements. ωB97M-V's barriers are 13 kJ/mol (17%) off on average for molecules in water, and order 49 of 53 clearly different pairs rightly, but its differences are about as far off as the measured ones are large. Against films' etch rates it's 27 kJ/mol (30%) off for Si, Ge and their compounds, and 44 (54%) too low for metals' oxides. It orders only 24 of 35 clear pairs of films rightly, and wrongly makes nitride faster than silica in dilute HF, and Ge slower than Si in H₂O₂.", {"for": ["B(OH)₂–OSi(OH)₃", "B(OH)F–OSi(OH)₃"], "about": "H₃O⁺ has to stay beside the bond, and one of its own few waters attacks, so its barrier is probably higher than in a bath. "}, "Water's own path also runs in such a bath, so a barrier above water's doesn't mean that this etchant slows the step."], "members": [{"member": "B(OH)₂–OSi(OH)₃", "PBE0-D3(BJ)": 73.6, "r²SCAN-D4": 69.9, "LC-ωPBE-D3(BJ)": 78.1, "CCSD(T)": 83.1, "ωB97M-V in C-PCM": 77.6}, {"member": "B(OH)F–OSi(OH)₃", "PBE0-D3(BJ)": 56.2, "r²SCAN-D4": 53.0, "LC-ωPBE-D3(BJ)": 61.0, "ωB97M-V in C-PCM": 65.3}, {"member": "BF₂–OSi(OH)₃", "ωB97M-V": 45.6, "PBE0-D3(BJ)": 43.5, "r²SCAN-D4": 41.9, "LC-ωPBE-D3(BJ)": 48.1, "ωB97M-V in C-PCM": 59.6}]}]}